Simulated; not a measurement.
{"material": "Fm-3m RbF(100) on F-43m BP(100)", "family": "junctions of semiconductors and insulators", "design": {"substrate": "BP", "film": "RbF", "fit": 1}, "method": "One abrupt interface between two stoichiometric slabs in vacuum, at 0 K, with the film strained to the substrate. Indices are on the axes of each space group's standard setting. Each crystal was relaxed beforehand in r²SCAN+rVV10 in VASP. The learned potential PET-MAD ranked its faces and endings, and with D3 chose the arrangement, and but for magnetic metals and some other magnets set the film's thinning and inner displacements and each slab's far face, which DFT holds as they are. r²SCAN+rVV10 in our DFT code (PAW, 480 eV, dipole correction) relaxed up to 6 Å on each side of the interface, and the same atoms of each slab alone, for up to three pairs of endings. The values are those of the pair with the highest work of separation less the cost of its two cuts, which is the potential's less what the bare slabs gain in DFT. That pair's bare substrate is then looked up in a table, made once beforehand, of the slabs that this library's calculations relaxed for the same cut of that face. The lowest in the same cell and on the same k-mesh is taken, unless one on another mesh, or in a smaller cell that tiles this one, is clearly lower. Any with more paired anions is passed over. The table's slab is run as it stands, in this cell and on this k-mesh, and here it's 0.54 J/m² lower than the search's own. So the work of separation, the substrate's bare levels and the dipole are that slab's. The bare film is the search's own, and may not be its lowest. The film is then joined to that slab again, as it is wherever under 0.5 J/m² of work is left. On that build the new cell ends 0.54 J/m² below the first, so it's reported, and its positions from the learned potential are that placing's. The single points of both bare slabs are then that build's too, as are the bulk runs that line the slabs up. HSE06's edges are from an earlier build, and keep the places that they have there against the middle of r²SCAN+rVV10's gap. Band edges are those of the unstrained bulk crystals in HSE06, plus any spin–orbit shift, lined up by the atoms' potentials in each slab's middle, and followed to the interface along any field there. The spin–orbit shifts of RbF are from r²SCAN in VASP.", "check_against_measurements": {"summary": "The valence offsets were compared with published measurements on 103 pairs, whatever face was measured, and the conduction offsets on 40, many of them derived from measured gaps. They were 0.91 and 0.93 eV off (root mean square). Half of the valence offsets were within 0.38 eV, but 19 missed by over 1 eV, and the worst by 3.9 eV. Sorted afterwards, those with a face that is said to be made neutral by a partly filled plane, or with a warning of a field, did no better than predicting no change, and those with a gap of over 6 eV were about 1.2 eV off. The work and the dipole are unchecked. About a fifth of the library was added after this comparison: most of its magnets, ordered alloys and semimetals, every crystal of over 24 atoms, and those with Pr, Nd or a noble gas.", "properties": {"valence offset": {"bar": "missed, with a mean error in a change of 0.92 eV, against a bar of 0.35 and 1.76 for predicting no change", "least_change_taken_as_resolved": "0.95 eV"}, "conduction offset": {"bar": "missed, with a mean error in a change of 0.70 eV, against a bar of 0.35 and 1.42 for predicting no change", "least_change_taken_as_resolved": "0.95 eV"}}}, "known_limit": "Our DFT code often warns that a k-mesh, which is shifted off Γ, lacks the crystal's symmetry. For 107 bulk crystals with that warning, the HSE06 gaps were within 0.1 eV of VASP's. Its effect on the slabs is untested.", "warnings": ["Nothing tests how far the two crystals would react in time, or whether this interface could be grown. Other faces, endings or oxygen contents can give very different values."], "caution": "Some of these results are doubtful; see the notes after them.", "substrate": {"formula": "BP", "space_group": "F-43m", "lattice_lengths_A": [4.527, 4.527, 4.527], "face": "(100)", "cells_in_the_ending": 2, "outer_planes_before_relaxing": "P, B₂ at 1.1 Å, P₂ at 2.3 Å", "on_the_relaxed_bare_face": "each element's outermost atom lies at a depth of 0.0 Å for P and 1.4 Å for B", "hse06_gap_eV": 1.95, "r2scan_rvv10_gap_without_spin_orbit_coupling_eV": 1.38, "spin_orbit_coupling_included": false, "bare_ionisation_energy_eV": null, "bare_electron_affinity_eV": null}, "film": {"formula": "RbF", "space_group": "Fm-3m", "lattice_lengths_A": [5.588, 5.588, 5.588], "face": "(100)", "cells_in_the_ending": 1, "outer_planes_before_relaxing": "RbF, RbF at 2.8 Å", "on_the_relaxed_bare_face": "each element's outermost atom lies at a depth of 0.0 Å for Rb and 0.0 Å for F", "note": "The lattice lengths are the unstrained crystal's, and the bare levels the strained film's.", "hse06_gap_eV": 7.74, "r2scan_rvv10_gap_without_spin_orbit_coupling_eV": 6.35, "spin_orbit_coupling_included": true, "bare_ionisation_energy_eV": 7.37, "bare_electron_affinity_eV": -0.38}, "fit": "5 cells of RbF(100) on 8 of BP(100), with [031] along [001], in 82.0 Å² and 230 atoms; the film is strained by +2.5% and +2.5% in the plane and −0.8% along its normal", "values": {"valence_offset_eV": null, "conduction_offset_eV": null, "work_of_separation_J_per_m2": null, "shortest_distance_across_A": 3.18, "interface_dipole_eV": null, "alignment": null}, "standard_errors": {}, "definitions": {"valence_offset_eV": "The film's valence edge less the substrate's.", "conduction_offset_eV": "The film's conduction edge less the substrate's.", "work_of_separation_J_per_m2": "The energy to part the interface into two relaxed slabs, with the film still strained.", "shortest_distance_across_A": "The shortest distance between an atom of the substrate and one of the film.", "interface_dipole_eV": "How far joining raises the film's levels against the substrate's, from where a common vacuum level puts them."}, "search": ["BP(100) is made neutral by a partly filled outer plane, and ends, before relaxing and in 2 cells of its face, in P, B₂ at 1.1 Å, P₂ at 2.3 Å", "RbF ends, before relaxing and in one cell of its face, in RbF, RbF at 2.8 Å"], "other_endings": null, "bonding": "shortest distance across 3.18 Å (F–P, the film's atom first); contacts within 1.17 times their covalent radii and 0.7 Å of both atoms' shortest: Rb–P 7.3 per nm² at 3.38–3.75 Å", "structure": {"cell_A": [[6.402, 6.402, 0.0], [-6.402, 6.402, 0.0], [0.0, 0.0, 56.0]], "symbols": "P B B P P B B P P B B P P B B P P B B P P B B P P B B P P B B P P B B P P B B P P B B P P B B P P B B P P B B P P B B P P B B P P B B P P B B P P B B P P B B P P B B P P B B P P B B P P B B P P B B P P B B P P B B P P B B P P B B P P B B P P B B P P B B P P B B P P B B P P B B P P B B P P B B P P B B P P B B P P B B P Rb F Rb F Rb F Rb F Rb F Rb F Rb F Rb F Rb F Rb F Rb F Rb F Rb F Rb F Rb F Rb F Rb F Rb F Rb F Rb F Rb F Rb F Rb F Rb F Rb F Rb F Rb F Rb F Rb F Rb F Rb F Rb F Rb F Rb F Rb F", "substrate_atoms": 160, "positions_from_the_learned_potential_A": [[0.0, 4.79, 6.69], [-1.13, 4.8, 8.16], [4.33, 8.0, 8.16], [-1.6, 3.2, 9.14], [1.6, 3.2, 9.13], [0.0, 0.04, 10.29], [0.0, 3.16, 10.29], [0.0, 4.8, 11.4], [0.0, 1.6, 11.44], [-1.6, 4.8, 12.55], [4.8, 8.0, 12.55], [-1.6, 3.2, 13.68], [1.6, 3.2, 13.68], [3.2, 9.6, 14.82], [-0.0, 3.2, 14.82], [-0.0, 4.8, 15.95], [-0.0, 1.6, 15.95], [-4.8, 8.0, 17.08], [4.8, 8.0, 17.08], [-1.6, 3.2, 18.21], [1.6, 3.2, 18.21], [-0.0, 0.0, 19.34], [-0.0, 3.2, 19.34], [-0.0, 4.8, 20.47], [-0.0, 1.6, 20.47], [-1.6, 4.8, 21.61], [4.8, 8.0, 21.61], [-1.6, 3.2, 22.74], [1.6, 3.2, 22.74], [-6.4, 6.4, 23.88], [-0.02, 3.2, 23.87], [-0.06, 4.8, 25.0], [-0.0, 1.6, 25.02], [-4.75, 8.05, 26.1], [1.54, 4.8, 26.04], [-1.61, 3.12, 27.35], [1.62, 3.27, 27.2], [0.04, 0.59, 28.24], [0.06, 2.71, 28.18], [0.51, 1.73, 29.73], [-3.2, 7.99, 6.69], [-4.33, 8.0, 8.16], [1.13, 11.21, 8.16], [-4.8, 6.4, 9.14], [-1.6, 6.4, 9.13], [-3.2, 3.24, 10.29], [-3.2, 6.36, 10.29], [-3.2, 8.0, 11.4], [-3.2, 4.8, 11.44], [1.6, 1.6, 12.55], [1.6, 11.2, 12.55], [-4.8, 6.4, 13.68], [-1.6, 6.4, 13.68], [-0.0, 0.0, 14.82], [-3.2, 6.4, 14.82], [-3.2, 8.0, 15.95], [-3.2, 4.8, 15.95], [-1.6, 4.8, 17.08], [1.6, 11.2, 17.08], [-4.8, 6.4, 18.21], [-1.6, 6.4, 18.21], [3.2, 9.6, 19.34], [-3.2, 6.4, 19.34], [-3.2, 8.0, 20.47], [-3.2, 4.8, 20.47], [1.6, 1.6, 21.61], [1.6, 11.2, 21.61], [-4.8, 6.4, 22.74], [-1.6, 6.4, 22.74], [-3.2, 3.21, 23.87], [-3.2, 6.39, 23.87], [-3.19, 8.01, 24.96], [-3.2, 4.8, 25.05], [-1.62, 4.8, 26.25], [-1.64, 8.05, 26.14], [-4.8, 6.43, 27.29], [-1.61, 6.48, 27.35], [3.15, 9.04, 28.26], [-3.25, 6.97, 28.25], [2.82, 7.68, 29.54], [3.2, 7.99, 6.69], [2.07, 8.0, 8.16], [1.13, 4.8, 8.16], [1.6, 6.4, 9.14], [4.8, 6.4, 9.13], [3.2, 3.24, 10.29], [3.2, 6.36, 10.29], [3.2, 8.0, 11.4], [3.2, 4.8, 11.44], [1.6, 8.0, 12.55], [1.6, 4.8, 12.55], [1.6, 6.4, 13.68], [4.8, 6.4, 13.68], [0.0, 6.4, 14.82], [3.2, 6.4, 14.82], [3.2, 8.0, 15.95], [3.2, 4.8, 15.95], [-1.6, 11.2, 17.08], [1.6, 4.8, 17.08], [1.6, 6.4, 18.21], [4.8, 6.4, 18.21], [-3.2, 9.6, 19.34], [3.2, 6.4, 19.34], [3.2, 8.0, 20.47], [3.2, 4.8, 20.47], [1.6, 8.0, 21.61], [1.6, 4.8, 21.61], [1.6, 6.4, 22.74], [4.8, 6.4, 22.74], [3.21, 3.21, 23.86], [3.21, 6.39, 23.86], [3.21, 8.0, 24.96], [3.22, 4.8, 25.02], [-1.52, 11.21, 26.19], [4.76, 7.95, 26.14], [1.62, 6.33, 27.2], [4.79, 6.39, 27.36], [3.14, 3.68, 28.38], [3.14, 5.93, 28.38], [-3.58, 8.32, 29.54], [0.0, 11.2, 6.69], [-1.13, 11.2, 8.16], [-2.07, 8.0, 8.16], [-1.6, 9.6, 9.14], [1.6, 9.6, 9.13], [0.0, 6.45, 10.29], [0.0, 9.56, 10.29], [0.0, 11.2, 11.4], [0.0, 8.0, 11.44], [-1.6, 11.2, 12.55], [-1.6, 8.0, 12.55], [-1.6, 9.6, 13.68], [1.6, 9.6, 13.68], [-3.2, 9.6, 14.82], [-0.0, 9.6, 14.82], [-0.0, 11.2, 15.95], [-0.0, 8.0, 15.95], [1.6, 8.0, 17.08], [-1.6, 8.0, 17.08], [-1.6, 9.6, 18.21], [1.6, 9.6, 18.21], [0.0, 6.4, 19.34], [-0.0, 9.6, 19.34], [-0.0, 11.2, 20.47], [-0.0, 8.0, 20.47], [-1.6, 11.2, 21.61], [-1.6, 8.0, 21.61], [-1.6, 9.6, 22.74], [1.6, 9.6, 22.74], [-0.02, 6.41, 23.87], [0.01, 9.6, 23.88], [0.02, 11.2, 25.01], [-0.0, 8.01, 25.02], [1.65, 7.96, 26.1], [-4.8, 4.8, 26.18], [-1.61, 9.62, 27.36], [1.6, 9.57, 27.29], [0.06, 6.89, 28.18], [0.04, 9.02, 28.24], [0.52, 7.88, 29.73], [0.72, 9.45, 49.31], [2.0, 6.89, 49.27], [1.99, 6.88, 46.54], [-0.56, 5.61, 46.57], [3.28, 4.33, 43.76], [2.0, 6.89, 43.76], [2.0, 6.89, 40.99], [4.56, 8.17, 40.99], [3.28, 4.33, 38.22], [2.0, 6.89, 38.22], [2.0, 6.89, 35.45], [3.28, 4.33, 35.42], [3.28, 4.33, 32.66], [2.0, 6.89, 32.71], [3.28, 4.33, 49.31], [-1.84, 8.18, 49.27], [-1.85, 8.16, 46.54], [-4.4, 6.89, 46.57], [-0.56, 5.61, 43.76], [-1.84, 8.17, 43.76], [-1.84, 8.17, 40.99], [0.72, 9.45, 40.99], [-0.56, 5.61, 38.22], [-1.84, 8.17, 38.22], [-1.84, 8.17, 35.45], [-0.56, 5.61, 35.42], [-0.56, 5.61, 32.66], [-1.84, 8.17, 32.71], [-4.4, 6.89, 49.31], [-3.12, 4.33, 49.27], [-3.13, 4.32, 46.54], [0.72, 9.45, 46.57], [4.56, 8.17, 43.76], [-3.12, 4.33, 43.76], [-3.12, 4.33, 40.99], [-0.56, 5.61, 40.99], [4.56, 8.17, 38.22], [-3.12, 4.33, 38.22], [-3.12, 4.33, 35.45], [4.56, 8.17, 35.42], [4.56, 8.17, 32.66], [-3.12, 4.33, 32.71], [4.56, 8.17, 49.31], [-0.56, 12.02, 49.27], [-0.57, 12.01, 46.54], [3.28, 4.33, 46.57], [0.72, 9.45, 43.76], [-0.56, 12.01, 43.76], [-0.56, 12.01, 40.99], [-4.4, 6.89, 40.99], [0.72, 9.45, 38.22], [-0.56, 12.01, 38.22], [-0.56, 12.01, 35.45], [0.72, 9.45, 35.42], [0.72, 9.45, 32.66], [-0.56, 12.01, 32.71], [-0.56, 5.61, 49.31], [0.72, 3.05, 49.27], [0.71, 3.04, 46.54], [4.56, 8.17, 46.57], [-4.4, 6.89, 43.76], [0.72, 3.05, 43.76], [0.72, 3.05, 40.99], [3.28, 4.33, 40.99], [-4.4, 6.89, 38.22], [0.72, 3.05, 38.22], [0.72, 3.05, 35.45], [-4.4, 6.89, 35.42], [-4.4, 6.89, 32.66], [0.72, 3.05, 32.71]], "relaxed_positions_A": [[0.0, 4.79, 6.69], [-1.13, 4.8, 8.16], [4.33, 8.0, 8.16], [-1.6, 3.2, 9.14], [1.6, 3.2, 9.13], [0.0, 0.04, 10.29], [0.0, 3.16, 10.29], [0.0, 4.8, 11.4], [0.0, 1.6, 11.44], [-1.6, 4.8, 12.55], [4.8, 8.0, 12.55], [-1.6, 3.2, 13.68], [1.6, 3.2, 13.68], [3.2, 9.6, 14.82], [0.0, 3.2, 14.82], [0.0, 4.8, 15.95], [0.0, 1.6, 15.95], [-4.8, 8.0, 17.08], [4.8, 8.0, 17.08], [-1.6, 3.2, 18.21], [1.6, 3.2, 18.21], [0.0, 0.0, 19.34], [0.0, 3.2, 19.34], [0.0, 4.8, 20.47], [0.0, 1.6, 20.47], [-1.6, 4.8, 21.61], [4.8, 8.0, 21.61], [-1.6, 3.2, 22.74], [1.6, 3.2, 22.74], [-6.4, 6.4, 23.88], [-0.02, 3.2, 23.88], [-0.06, 4.81, 25.0], [-0.01, 1.59, 25.02], [-4.77, 8.04, 26.11], [1.54, 4.82, 26.03], [-1.62, 3.13, 27.34], [1.62, 3.3, 27.2], [0.03, 0.51, 28.25], [0.05, 2.8, 28.18], [0.49, 1.73, 29.66], [-3.2, 7.99, 6.69], [-4.33, 8.0, 8.16], [1.13, 11.21, 8.16], [-4.8, 6.4, 9.14], [-1.6, 6.4, 9.13], [-3.2, 3.24, 10.29], [-3.2, 6.36, 10.29], [-3.2, 8.0, 11.4], [-3.2, 4.8, 11.44], [1.6, 1.6, 12.55], [1.6, 11.2, 12.55], [-4.8, 6.4, 13.68], [-1.6, 6.4, 13.68], [0.0, 0.0, 14.82], [-3.2, 6.4, 14.82], [-3.2, 8.0, 15.95], [-3.2, 4.8, 15.95], [-1.6, 4.8, 17.08], [1.6, 11.2, 17.08], [-4.8, 6.4, 18.21], [-1.6, 6.4, 18.21], [3.2, 9.6, 19.34], [-3.2, 6.4, 19.34], [-3.2, 8.0, 20.47], [-3.2, 4.8, 20.47], [1.6, 1.6, 21.61], [1.6, 11.2, 21.61], [-4.8, 6.4, 22.74], [-1.6, 6.4, 22.74], [-3.19, 3.21, 23.87], [-3.2, 6.39, 23.87], [-3.2, 8.01, 24.97], [-3.2, 4.8, 25.05], [-1.63, 4.81, 26.24], [-1.66, 8.05, 26.14], [-4.8, 6.4, 27.29], [-1.61, 6.49, 27.36], [3.15, 9.03, 28.26], [-3.26, 6.96, 28.26], [2.82, 7.67, 29.54], [3.2, 7.99, 6.69], [2.07, 8.0, 8.16], [1.13, 4.8, 8.16], [1.6, 6.4, 9.14], [4.8, 6.4, 9.13], [3.2, 3.24, 10.29], [3.2, 6.36, 10.29], [3.2, 8.0, 11.4], [3.2, 4.8, 11.44], [1.6, 8.0, 12.55], [1.6, 4.8, 12.55], [1.6, 6.4, 13.68], [4.8, 6.4, 13.68], [0.0, 6.4, 14.82], [3.2, 6.4, 14.82], [3.2, 8.0, 15.95], [3.2, 4.8, 15.95], [-1.6, 11.2, 17.08], [1.6, 4.8, 17.08], [1.6, 6.4, 18.21], [4.8, 6.4, 18.21], [-3.2, 9.6, 19.34], [3.2, 6.4, 19.34], [3.2, 8.0, 20.47], [3.2, 4.8, 20.47], [1.6, 8.0, 21.61], [1.6, 4.8, 21.61], [1.6, 6.4, 22.74], [4.8, 6.4, 22.74], [3.21, 3.21, 23.86], [3.22, 6.39, 23.86], [3.22, 8.0, 24.95], [3.22, 4.8, 25.02], [-1.52, 11.19, 26.19], [4.77, 7.95, 26.14], [1.61, 6.35, 27.19], [4.78, 6.37, 27.35], [3.14, 3.7, 28.38], [3.13, 5.92, 28.38], [-3.61, 8.33, 29.53], [0.0, 11.2, 6.69], [-1.13, 11.2, 8.16], [-2.07, 8.0, 8.16], [-1.6, 9.6, 9.14], [1.6, 9.6, 9.13], [0.0, 6.45, 10.29], [0.0, 9.56, 10.29], [0.0, 11.2, 11.4], [0.0, 8.0, 11.44], [-1.6, 11.2, 12.55], [-1.6, 8.0, 12.55], [-1.6, 9.6, 13.68], [1.6, 9.6, 13.68], [-3.2, 9.6, 14.82], [0.0, 9.6, 14.82], [0.0, 11.2, 15.95], [0.0, 8.0, 15.95], [1.6, 8.0, 17.08], [-1.6, 8.0, 17.08], [-1.6, 9.6, 18.21], [1.6, 9.6, 18.21], [0.0, 6.4, 19.34], [0.0, 9.6, 19.34], [0.0, 11.2, 20.47], [0.0, 8.0, 20.47], [-1.6, 11.2, 21.61], [-1.6, 8.0, 21.61], [-1.6, 9.6, 22.74], [1.6, 9.6, 22.74], [-0.02, 6.41, 23.87], [0.0, 9.6, 23.88], [0.02, 11.2, 25.02], [-0.01, 8.01, 25.02], [1.67, 7.96, 26.08], [-4.8, 4.78, 26.18], [-1.6, 9.6, 27.37], [1.59, 9.55, 27.3], [0.06, 6.97, 28.17], [0.04, 8.92, 28.24], [0.53, 7.85, 29.79], [0.75, 9.47, 49.26], [2.03, 6.91, 49.21], [2.02, 6.9, 46.48], [-0.52, 5.63, 46.51], [3.31, 4.35, 43.71], [2.03, 6.91, 43.71], [2.03, 6.91, 40.94], [4.59, 8.19, 40.94], [3.31, 4.35, 38.16], [2.03, 6.91, 38.16], [2.03, 6.9, 35.37], [3.3, 4.35, 35.34], [3.35, 4.36, 32.53], [2.02, 6.91, 32.62], [3.31, 4.35, 49.26], [-1.81, 8.19, 49.21], [-1.82, 8.18, 46.48], [-4.37, 6.91, 46.51], [-0.53, 5.63, 43.71], [-1.81, 8.19, 43.71], [-1.81, 8.19, 40.94], [0.75, 9.47, 40.94], [-0.53, 5.63, 38.16], [-1.81, 8.19, 38.16], [-1.81, 8.2, 35.41], [-0.52, 5.62, 35.35], [-0.53, 5.65, 32.58], [-1.79, 8.21, 32.72], [-4.37, 6.91, 49.26], [-3.09, 4.35, 49.21], [-3.1, 4.34, 46.48], [0.76, 9.47, 46.51], [4.59, 8.19, 43.71], [-3.09, 4.35, 43.71], [-3.09, 4.35, 40.94], [-0.53, 5.63, 40.94], [4.59, 8.19, 38.16], [-3.09, 4.35, 38.16], [-3.07, 4.35, 35.41], [4.6, 8.2, 35.38], [4.6, 8.2, 32.64], [-3.07, 4.36, 32.67], [4.59, 8.19, 49.26], [-0.53, 12.03, 49.21], [-0.54, 12.02, 46.48], [3.32, 4.35, 46.51], [0.75, 9.47, 43.71], [-0.53, 12.03, 43.71], [-0.53, 12.03, 40.94], [-4.37, 6.91, 40.94], [0.75, 9.47, 38.16], [-0.53, 12.03, 38.16], [-0.55, 12.04, 35.41], [0.76, 9.48, 35.41], [0.76, 9.54, 32.71], [-0.5, 12.06, 32.68], [-0.53, 5.63, 49.26], [0.75, 3.07, 49.21], [0.74, 3.06, 46.48], [4.6, 8.19, 46.51], [-4.37, 6.91, 43.71], [0.75, 3.07, 43.71], [0.75, 3.07, 40.94], [3.31, 4.35, 40.94], [-4.37, 6.91, 38.16], [0.75, 3.07, 38.16], [0.76, 3.08, 35.35], [-4.38, 6.91, 35.41], [-4.32, 6.88, 32.71], [0.8, 3.05, 32.54]], "largest_force_eV_per_A": 0.078}, "notes_on_the_results": {"warnings": ["Alone, the slab of BP has states deep in its gap, as a face that isn't fully reconstructed does. Its bare levels, the dipole and the work may therefore be far from a real surface's, and so may the line-up where the crystals hardly bond.", "The joined cell has next to no gap in r²SCAN, so the offsets depend on how the states there are filled.", "The joined cell has rearranged, moving an atom of P in BP by 3.6 Å, and another search could end elsewhere.", "Alone, the slab of BP has rearranged, moving an atom of P by 3.5 Å, much as in the joined cell. Its bare levels are that slab's, and the work is measured against it.", "The comparison with measurements had each search's own bare slabs and joined cell, so it doesn't test a work that is found this way."], "why_null": "Values of bare_ionisation_energy_eV, bare_electron_affinity_eV, valence_offset_eV, conduction_offset_eV, work_of_separation_J_per_m2, interface_dipole_eV, alignment and other_endings that aren't known to be sound are left out."}, "run_times": ["structure search with the learned potential PET-MAD and D3 (230 atoms): 722 s on 16 vCPUs (AMD EPYC).", "r²SCAN+rVV10 potentials and edges of a bulk crystal in our DFT code, 2 runs (2 atoms): 6 to 7 s each on 16 vCPUs (AMD EPYC, Intel Xeon).", "HSE06 band edges of a bulk crystal in our DFT code, 2 runs (2 atoms): 4 to 7 s each on 16 vCPUs (AMD EPYC, Intel Xeon).", "r²SCAN+rVV10 relaxation of a slab in our DFT code, 5 runs (70 to 230 atoms): 24 to 756 s each on 16 vCPUs (AMD EPYC, Intel Xeon).", "r²SCAN+rVV10 single point of a slab in our DFT code, 2 runs (230 atoms): 152 to 336 s each on 60 vCPUs (AMD EPYC).", "r²SCAN+rVV10 single point of a slab in our DFT code, 3 runs (70 to 160 atoms): 29 to 237 s each on 16 vCPUs (AMD EPYC).", "r²SCAN+rVV10 single point of the table's slab in our DFT code (160 atoms): 216 s on 16 vCPUs (Intel Xeon).", "r²SCAN+rVV10 single point of a slab in our DFT code, 2 runs (230 atoms): 197 to 487 s each on 32 vCPUs (AMD EPYC, Intel Xeon).", "r²SCAN+rVV10 single point of a slab in our DFT code, 2 runs (70 to 160 atoms): 27 to 171 s each on 16 vCPUs (AMD EPYC, Intel Xeon).", "potentials and band edges of a bulk crystal in our DFT code, in r²SCAN+rVV10, 2 runs (2 atoms): 4 to 8 s each on 16 vCPUs (AMD EPYC, Intel Xeon).", "search of a film's placings with the learned potential PET-MAD and D3 (230 atoms): 89 s on 16 vCPUs (AMD EPYC).", "r²SCAN+rVV10 relaxation of a slab in our DFT code (230 atoms): 402 s on 16 vCPUs (Intel Xeon).", "HSE06 band edges of BP, at listed points and over the zone, in our DFT code (2 atoms): 7 s on 16 vCPUs (AMD EPYC).", "HSE06 band edges of RbF, at listed points and over the zone, in our DFT code (2 atoms): 8 s on 16 vCPUs (AMD EPYC)."]}